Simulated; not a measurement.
{"material": "Fd-3m NdPt₂(111) on C2/c Ta₂O₅(100)", "family": "metals on semiconductors and insulators", "design": {"substrate": "Ta2O5", "film": "NdPt2", "fit": 1}, "method": "One abrupt interface between two stoichiometric slabs in vacuum, at 0 K, with the film strained to the substrate. Indices are on the axes of each space group's standard setting. Each crystal was relaxed beforehand in r²SCAN+rVV10 in VASP. The learned potential PET-MAD ranked its faces and endings, and with D3 chose the arrangement, and but for magnetic metals and some other magnets set the film's thinning and inner displacements and each slab's far face, which DFT holds as they are. r²SCAN+rVV10 in our DFT code (PAW, 480 eV, dipole correction) relaxed up to 6 Å on each side of the interface, and the same atoms of each slab alone, for up to three pairs of endings. The values are those of the pair with the highest work of separation less the cost of its two cuts, which is the potential's less what the bare slabs gain in DFT. Band edges are those of the unstrained bulk crystals in HSE06, plus any spin–orbit shift from r²SCAN in VASP, lined up by the atoms' potentials in each slab's middle, and followed to the interface along any field there.", "check_against_measurements": {"summary": "The barriers were compared with published measurements on 249 pairs, whatever face was measured and with a pair's two barriers related by its measured gap, and were 0.45 eV off for electrons and 0.53 for holes (root mean square), with the largest misses on wide gaps. Their differences between two substrates under one metal beat predicting none, though for electrons only narrowly without the gaps of over 5 eV, but those between two metals on one substrate didn't: they were 0.44 eV off against 0.38, though 70% of those measured at 0.2 eV or more had the right sign. The works were compared with those of 62 pairs, mostly from liquid drops on ceramics or glass and then raised by 28% (the median by which the solid metals' calculated surface energies exceed their liquids' measured surface tensions), and were 0.76 J/m² too high on average, most of all on nitrides, SiC and diamond, and their differences were worse than predicting none (1.04 against 0.54 J/m²). The dipole is unchecked. Where two metals' barriers were calculated to differ by 0.65 eV or more, the measured difference was typically a third of that, so a ranking of metals is the calculation's, and may not hold in real contacts. The 25 electron barriers that were calculated at 0.6 eV or less, with 1.5 eV or more for holes, were 0.5 eV too low on average. About a fifth of the library was added after this comparison: most of its magnets, ordered alloys and semimetals, every crystal of over 24 atoms, and those with Pr, Nd or a noble gas. Eleven electron barriers with those metals, seven of them Cr's, were then 0.77 eV off, or 0.43 without Cr on BN, which was 2.2 eV too low. Three more were stopped unfinished.", "properties": {"electron barrier": {"bar": "missed, with an error in a change of substrate of 0.63 eV, against a bar of 0.40 and 1.31 for predicting no change", "least_change_taken_as_resolved": "0.65 eV"}, "hole barrier": {"bar": "missed, with an error in a change of substrate of 0.80 eV, against a bar of 0.40 and 1.71 for predicting no change", "least_change_taken_as_resolved": "0.8 eV"}}, "failed": {"a barrier's change between two metals on one substrate": "an error of 0.44 eV, against a bar of 0.40 and 0.38 for predicting no change", "work of separation": "an error in a change of 1.04 J/m², against a bar of 0.45 and 0.54 for predicting no change"}}, "known_limit": "Against measurements of liquid metals on crystals with a gap, this method's works of separation did worse than predicting no change. They are those of ideal, clean faces, and can be many times the measured ones, above all on diamond, SiC and nitrides. Our DFT code often warns that a k-mesh, which is shifted off Γ, lacks the crystal's symmetry. For 107 bulk crystals with that warning, the HSE06 gaps were within 0.1 eV of VASP's. Its effect on the slabs is untested.", "warnings": ["The 4f electrons of Nd are held in the core, as for a trivalent atom, by pslibrary's PAW files with an added f projector that was set by agreement with VASP.", "This is the B form of Ta₂O₅, which is made under pressure, and not the form of usual films.", "Nothing tests how far the two crystals would react in time, or whether this interface could be grown. Other faces, endings or oxygen contents can give very different values."], "caution": "Some of these results are doubtful; see the notes after them.", "substrate": {"formula": "Ta2O5", "space_group": "C2/c", "lattice_lengths_A": [12.798, 4.838, 5.511], "face": "(100)", "cells_in_the_ending": 1, "outer_planes_before_relaxing": "O₂, Ta₂ at 0.8 Å, O₂ at 1.2 Å, O₂ at 2.5 Å", "on_the_relaxed_bare_face": "each element's outermost atom lies at a depth of 0.0 Å for O and 0.8 Å for Ta", "hse06_gap_eV": 4.69, "r2scan_rvv10_gap_without_spin_orbit_coupling_eV": 3.68, "spin_orbit_coupling_included": true, "bare_ionisation_energy_eV": 8.87, "bare_electron_affinity_eV": 4.18}, "film": {"formula": "NdPt2", "space_group": "Fd-3m", "lattice_lengths_A": [7.74, 7.74, 7.74], "face": "(111)", "cells_in_the_ending": 1, "outer_planes_before_relaxing": "Nd, Pt at 0.6 Å, Nd at 1.1 Å, Pt₃ at 2.8 Å", "on_the_relaxed_bare_face": "each element's outermost atom lies at a depth of 0.0 Å for Nd and 0.5 Å for Pt", "note": "The lattice lengths are the unstrained crystal's, and the bare levels the strained film's.", "bare_work_function_eV": 3.66}, "fit": "2 cells of NdPt₂(111) on 2 of Ta₂O₅(100), with [10-1] along [001], in 53.3 Å² and 120 atoms; the film is strained by +2.1% and +0.7% in the plane and −1.1% along its normal", "values": {"electron_barrier_eV": 0.53, "hole_barrier_eV": 4.16, "work_of_separation_J_per_m2": 2.32, "shortest_distance_across_A": 2.3, "interface_dipole_eV": -1.05}, "standard_errors": {}, "definitions": {"electron_barrier_eV": "The substrate's conduction edge less the Fermi level.", "hole_barrier_eV": "The Fermi level less the substrate's valence edge.", "work_of_separation_J_per_m2": "The energy to part the interface into two relaxed slabs, with the film still strained.", "shortest_distance_across_A": "The shortest distance between an atom of the substrate and one of the film.", "interface_dipole_eV": "How far joining raises the film's levels against the substrate's, from where a common vacuum level puts them."}, "search": ["the learned potential PET-MAD, with D3's dispersion, relaxed 30 placings of 3 pairs of endings, and has a work of separation of 2.44 J/m² for this one", "Ta₂O₅ ends, before relaxing and in one cell of its face, in O₂, Ta₂ at 0.8 Å, O₂ at 1.2 Å, O₂ at 2.5 Å", "NdPt₂ ends, before relaxing and in one cell of its face, in Nd, Pt at 0.6 Å, Nd at 1.1 Å, Pt₃ at 2.8 Å", "the potential has no spin, and was given La in place of Nd"], "other_endings": ["in the same DFT with NdPt₂ ending in Pt, Nd at 0.6 Å, Pt₃ at 2.2 Å, which ranks 0.46 J/m² behind: electron barrier 1.19 eV, hole barrier 3.50 eV, dipole −1.40 eV and work of separation 1.78 J/m², with a bare work function of 3.96 eV for NdPt₂ and Pt–O nearest across (its joined cell's furthest atom, of Nd, moved 0.96 Å)", "in the same DFT with NdPt₂ ending in Nd, Pt₃ at 1.7 Å, which ranks 0.93 J/m² behind: electron barrier 0.30 eV, hole barrier 4.39 eV, dipole −1.95 eV and work of separation 1.34 J/m², with a bare work function of 2.53 eV for NdPt₂ and Nd–O nearest across (its joined cell's furthest atom, of O, moved 1.06 Å; less sure, for charge in r²SCAN's own bands)"], "bonding": "shortest distance across 2.30 Å (Nd–O, the film's atom first); contacts within 1.17 times their covalent radii and 0.7 Å of both atoms' shortest: Nd–O 18.8 per nm² at 2.30–2.70 Å, Pt–Ta 3.8 per nm² at 2.51–2.62 Å", "structure": {"cell_A": [[0.0, 5.511, 0.0], [-9.676, 0.0, 0.0], [0.0, 0.0, 44.8]], "symbols": "O O Ta Ta O O O O O O Ta Ta O O O O Ta Ta O O O O O O Ta Ta O O O O Ta Ta O O O O O O Ta Ta O O O O Ta Ta O O O O O O Ta Ta O O O O Ta Ta O O O O O O Ta Ta O O O O Ta Ta O O O O O O Ta Ta O O Pt Pt Pt Nd Pt Nd Pt Pt Pt Nd Pt Nd Pt Pt Pt Nd Pt Nd Pt Pt Pt Nd Pt Nd Pt Pt Pt Nd Pt Nd Pt Pt Pt Nd Pt Nd", "substrate_atoms": 84, "positions_from_the_learned_potential_A": [[-4.7, 5.14, 7.16], [-0.15, 2.39, 7.16], [-3.76, 3.65, 7.97], [-1.08, 0.89, 7.97], [-2.57, 2.12, 7.98], [-2.28, 4.88, 7.98], [-0.5, 0.99, 9.76], [-4.35, 3.74, 9.77], [-2.14, 2.86, 11.1], [-2.7, 0.11, 11.1], [-1.19, 1.34, 11.5], [-3.64, 4.09, 11.5], [-0.35, 5.05, 12.31], [-4.49, 2.29, 12.31], [-2.07, 1.22, 13.42], [-2.77, 3.98, 13.42], [-1.23, 4.94, 14.23], [-3.61, 2.19, 14.23], [-0.27, 3.41, 14.62], [-4.56, 0.66, 14.62], [-2.88, 2.55, 15.96], [-1.96, 5.3, 15.96], [-4.56, 4.44, 17.31], [-0.27, 1.68, 17.31], [-3.61, 2.91, 17.7], [-1.23, 0.15, 17.7], [-2.77, 1.12, 18.51], [-2.07, 3.88, 18.51], [-4.48, 2.78, 19.61], [-0.29, 5.5, 19.68], [-3.66, 0.97, 20.32], [-1.14, 3.8, 20.57], [-2.68, 5.02, 20.73], [-2.42, 2.37, 21.21], [-0.51, 4.39, 22.16], [-4.55, 1.03, 22.11], [-2.42, 1.29, 23.98], [-2.83, 4.21, 23.27], [-1.35, 4.98, 24.13], [-3.61, 2.51, 23.09], [-0.16, 3.41, 24.54], [-5.29, 5.26, 24.83], [-9.54, 5.14, 7.16], [-4.99, 2.39, 7.16], [-8.6, 3.65, 7.97], [-5.92, 0.89, 7.97], [-7.41, 2.12, 7.98], [-7.12, 4.88, 7.98], [-5.33, 0.99, 9.76], [-9.18, 3.74, 9.77], [-6.98, 2.86, 11.1], [-7.54, 0.11, 11.1], [-6.03, 1.34, 11.5], [-8.48, 4.09, 11.5], [-5.19, 5.05, 12.31], [-9.33, 2.29, 12.31], [-6.91, 1.22, 13.42], [-7.6, 3.98, 13.42], [-6.07, 4.94, 14.23], [-8.44, 2.19, 14.23], [-5.11, 3.41, 14.62], [-9.4, 0.66, 14.62], [-7.72, 2.55, 15.96], [-6.8, 5.3, 15.96], [-9.4, 4.44, 17.31], [-5.11, 1.68, 17.31], [-8.44, 2.91, 17.7], [-6.07, 0.15, 17.7], [-7.6, 1.12, 18.51], [-6.91, 3.88, 18.51], [-9.37, 2.75, 19.68], [-5.18, 0.03, 19.6], [-8.51, 1.03, 20.54], [-6.02, 3.73, 20.3], [-7.26, 5.11, 21.17], [-6.98, 2.26, 20.74], [-5.1, 3.81, 22.07], [-9.15, 1.64, 22.14], [-6.83, 1.36, 23.24], [-7.43, 4.02, 23.75], [-6.06, 5.18, 23.14], [-8.32, 2.23, 24.0], [-4.63, 2.7, 24.62], [-9.53, 0.7, 24.5], [-6.33, 0.41, 37.63], [-6.33, 3.12, 37.63], [-3.86, 4.52, 37.64], [-3.9, 1.77, 36.63], [-5.49, 4.51, 35.47], [-7.1, 1.76, 35.0], [-4.66, 3.14, 33.29], [-4.67, 0.38, 33.28], [-7.09, 4.51, 33.28], [-7.1, 1.76, 31.61], [-3.89, 1.79, 31.03], [-5.45, 4.49, 30.46], [-7.77, 3.16, 28.96], [-7.88, 0.4, 28.88], [-5.44, 1.56, 28.66], [-5.26, 3.94, 26.95], [-7.44, 1.96, 26.56], [-8.37, 4.82, 26.12], [-1.49, 3.17, 37.63], [-1.49, 0.36, 37.63], [-8.7, 1.76, 37.64], [-8.74, 4.52, 36.63], [-0.65, 1.76, 35.47], [-2.27, 4.52, 35.0], [-9.5, 0.38, 33.29], [-9.51, 3.14, 33.28], [-2.25, 1.75, 33.28], [-2.26, 4.51, 31.61], [-8.7, 4.53, 31.11], [-0.63, 1.74, 30.37], [-3.04, 0.22, 28.94], [-3.01, 2.98, 28.67], [-0.57, 4.45, 28.89], [-0.69, 2.07, 26.67], [-2.01, 4.63, 26.62], [-3.83, 1.13, 26.06]], "relaxed_positions_A": [[-4.7, 5.14, 7.16], [-0.15, 2.39, 7.16], [-3.76, 3.65, 7.97], [-1.08, 0.89, 7.97], [-2.57, 2.12, 7.98], [-2.28, 4.88, 7.98], [-0.5, 0.99, 9.76], [-4.35, 3.74, 9.77], [-2.14, 2.86, 11.1], [-2.7, 0.11, 11.1], [-1.19, 1.34, 11.5], [-3.64, 4.09, 11.5], [-0.35, 5.05, 12.31], [-4.49, 2.29, 12.31], [-2.07, 1.22, 13.42], [-2.77, 3.98, 13.42], [-1.23, 4.94, 14.23], [-3.61, 2.19, 14.23], [-0.27, 3.41, 14.62], [-4.56, 0.66, 14.62], [-2.88, 2.55, 15.96], [-1.96, 5.3, 15.96], [-4.56, 4.44, 17.31], [-0.27, 1.68, 17.31], [-3.61, 2.91, 17.7], [-1.23, 0.15, 17.7], [-2.77, 1.12, 18.51], [-2.07, 3.88, 18.51], [-4.5, 2.78, 19.58], [-0.3, 5.52, 19.64], [-3.65, 0.99, 20.36], [-1.11, 3.8, 20.59], [-2.65, 5.05, 20.74], [-2.41, 2.38, 21.17], [-0.4, 4.41, 22.11], [-4.57, 1.08, 22.09], [-2.44, 1.3, 23.98], [-2.74, 4.17, 23.26], [-1.38, 5.02, 24.25], [-3.62, 2.53, 23.12], [-0.16, 3.44, 24.59], [-5.11, 5.41, 24.76], [-9.54, 5.14, 7.16], [-4.99, 2.39, 7.16], [-8.6, 3.65, 7.97], [-5.92, 0.89, 7.97], [-7.41, 2.12, 7.98], [-7.12, 4.88, 7.98], [-5.33, 0.99, 9.76], [-9.18, 3.74, 9.77], [-6.98, 2.86, 11.1], [-7.54, 0.11, 11.1], [-6.03, 1.34, 11.5], [-8.48, 4.09, 11.5], [-5.19, 5.05, 12.31], [-9.33, 2.29, 12.31], [-6.91, 1.22, 13.42], [-7.6, 3.98, 13.42], [-6.07, 4.94, 14.23], [-8.44, 2.19, 14.23], [-5.11, 3.41, 14.62], [-9.4, 0.66, 14.62], [-7.72, 2.55, 15.96], [-6.8, 5.3, 15.96], [-9.4, 4.44, 17.31], [-5.11, 1.68, 17.31], [-8.44, 2.91, 17.7], [-6.07, 0.15, 17.7], [-7.6, 1.12, 18.51], [-6.91, 3.88, 18.51], [-9.36, 2.76, 19.65], [-5.18, 0.03, 19.58], [-8.54, 1.03, 20.59], [-6.03, 3.75, 20.34], [-7.27, 5.12, 21.15], [-7.01, 2.28, 20.74], [-5.09, 3.86, 22.07], [-9.21, 1.64, 22.15], [-6.87, 1.37, 23.25], [-7.38, 4.07, 23.89], [-6.05, 5.21, 23.21], [-8.29, 2.26, 24.13], [-4.67, 2.8, 24.6], [-9.54, 0.75, 24.58], [-6.31, 0.44, 37.52], [-6.31, 3.15, 37.52], [-3.84, 4.55, 37.53], [-3.88, 1.8, 36.51], [-5.47, 4.54, 35.36], [-7.09, 1.79, 34.88], [-4.65, 3.17, 33.17], [-4.66, 0.41, 33.17], [-7.07, 4.54, 33.17], [-7.08, 1.79, 31.5], [-3.89, 1.82, 30.98], [-5.43, 4.52, 30.32], [-7.78, 3.22, 28.89], [-7.85, 0.46, 28.87], [-5.44, 1.7, 28.67], [-5.26, 4.07, 26.77], [-7.35, 1.96, 26.55], [-8.5, 4.81, 26.24], [-1.47, 3.2, 37.52], [-1.48, 0.39, 37.52], [-8.68, 1.79, 37.53], [-8.72, 4.55, 36.51], [-0.64, 1.79, 35.36], [-2.25, 4.55, 34.88], [-9.49, 0.41, 33.17], [-9.49, 3.17, 33.17], [-2.24, 1.78, 33.17], [-2.24, 4.55, 31.5], [-8.7, 4.56, 31.04], [-0.61, 1.79, 30.33], [-3.02, 0.31, 28.89], [-3.01, 3.07, 28.68], [-0.57, 4.5, 28.86], [-0.66, 2.07, 26.73], [-2.06, 4.66, 26.63], [-3.81, 1.32, 26.12]], "largest_force_eV_per_A": 0.025}, "notes_on_the_results": {"warnings": ["The crystals have begun to react or mix, and the values include that. These atoms have lost at least half of their shortest bonds to their own crystal, and are bonded to the other: 2 O of Ta₂O₅ (from Ta to Nd)."]}, "run_times": ["structure search with the learned potential PET-MAD and D3 (120 atoms): 376 s on 16 vCPUs (AMD EPYC).", "r²SCAN+rVV10 potentials and edges of a bulk crystal in our DFT code (14 atoms): 9 s on 16 vCPUs (Intel Xeon).", "HSE06 band edges of a bulk crystal in our DFT code (14 atoms): 10 s on 16 vCPUs (AMD EPYC).", "r²SCAN+rVV10 relaxation of a slab in our DFT code, 4 runs (36 to 120 atoms): 69 to 501 s each on 16 vCPUs (AMD EPYC).", "r²SCAN+rVV10 single point of a slab in our DFT code, 5 runs (36 to 120 atoms): 50 to 325 s each on 16 vCPUs (AMD EPYC, Intel Xeon).", "r²SCAN+rVV10 relaxation of a slab in our DFT code, 2 runs (36 to 120 atoms): 89 to 2,772 s each on 16 vCPUs (AMD EPYC).", "r²SCAN+rVV10 single point of a slab in our DFT code, 2 runs (36 to 120 atoms): 220 to 3,406 s each on 16 vCPUs (AMD EPYC, Intel Xeon).", "r²SCAN+rVV10 relaxation of a slab in our DFT code (36 atoms): 196 s on 16 vCPUs (AMD EPYC)."]}